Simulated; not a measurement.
{"material": "R-3m GeSb₂Te₄(0001) on P-3m1 SrMg₂Sb₂(0001)", "family": "junctions of semiconductors and insulators", "design": {"substrate": "SrMg2Sb2", "film": "GeSb2Te4", "fit": 1}, "method": "One abrupt interface between two stoichiometric slabs in vacuum, at 0 K, with the film strained to the substrate. Indices are on the axes of each space group's standard setting. Each crystal was relaxed beforehand in r²SCAN+rVV10 in VASP. The learned potential PET-MAD ranked its faces and endings, and with D3 chose the arrangement, and but for magnetic metals and some other magnets set the film's thinning and inner displacements and each slab's far face, which DFT holds as they are. r²SCAN+rVV10 in our DFT code (PAW, 480 eV, dipole correction) relaxed up to 6 Å on each side of the interface, and the same atoms of each slab alone, for up to three pairs of endings. The values are those of the pair with the highest work of separation less the cost of its two cuts, which is the potential's less what the bare slabs gain in DFT. Band edges are those of the unstrained bulk crystals in HSE06, plus any spin–orbit shift, lined up by the atoms' potentials in each slab's middle, and followed to the interface along any field there. The spin–orbit shifts of GeSb₂Te₄ are HSE06's own, on that build. They're how far the whole zone's edges move, against the mean potential, when the coupling is turned on. The spin–orbit shifts of SrMg₂Sb₂ are from r²SCAN in VASP.", "check_against_measurements": {"summary": "The valence offsets were compared with published measurements on 103 pairs, whatever face was measured, and the conduction offsets on 40, many of them derived from measured gaps. They were 0.91 and 0.93 eV off (root mean square). Half of the valence offsets were within 0.38 eV, but 19 missed by over 1 eV, and the worst by 3.9 eV. Sorted afterwards, those with a face that is said to be made neutral by a partly filled plane, or with a warning of a field, did no better than predicting no change, and those with a gap of over 6 eV were about 1.2 eV off. The work and the dipole are unchecked. About a fifth of the library was added after this comparison: most of its magnets, ordered alloys and semimetals, every crystal of over 24 atoms, and those with Pr, Nd or a noble gas.", "properties": {"valence offset": {"bar": "missed, with a mean error in a change of 0.92 eV, against a bar of 0.35 and 1.76 for predicting no change", "least_change_taken_as_resolved": "0.95 eV"}, "conduction offset": {"bar": "missed, with a mean error in a change of 0.70 eV, against a bar of 0.35 and 1.42 for predicting no change", "least_change_taken_as_resolved": "0.95 eV"}}}, "known_limit": "Our DFT code often warns that a k-mesh, which is shifted off Γ, lacks the crystal's symmetry. For 107 bulk crystals with that warning, the HSE06 gaps were within 0.1 eV of VASP's. Its effect on the slabs is untested.", "warnings": ["GeSb₂Te₄ is a small ordered cell, which stands for a crystal whose mixed atoms are usually disordered. Its gap and band edges may differ from a random one's by a few tenths of an eV.", "Nothing tests how far the two crystals would react in time, or whether this interface could be grown. Other faces, endings or oxygen contents can give very different values."], "caution": "Some of these results are doubtful; see the notes after them.", "substrate": {"formula": "SrMg2Sb2", "space_group": "P-3m1", "lattice_lengths_A": [4.714, 4.714, 7.824], "face": "(0001)", "cells_in_the_ending": 1, "outer_planes_before_relaxing": "Mg, Sb at 0.9 Å, Sr at 2.9 Å", "on_the_relaxed_bare_face": "each element's outermost atom lies at a depth of 0.0 Å for Mg, 0.6 Å for Sb and 2.7 Å for Sr", "hse06_gap_eV": 1.29, "r2scan_rvv10_gap_without_spin_orbit_coupling_eV": 1.3, "spin_orbit_coupling_included": true, "bare_ionisation_energy_eV": 4.08, "bare_electron_affinity_eV": 2.78}, "film": {"formula": "GeSb2Te4", "space_group": "R-3m", "lattice_lengths_A": [4.26, 4.26, 41.25], "face": "(0001)", "cells_in_the_ending": 1, "outer_planes_before_relaxing": "Te, Sb at 1.7 Å", "on_the_relaxed_bare_face": "each element's outermost atom lies at a depth of 0.0 Å for Te, 1.8 Å for Sb and 5.6 Å for Ge", "note": "The lattice lengths are the unstrained crystal's, and the bare levels the strained film's.", "hse06_gap_eV": 0.12, "r2scan_rvv10_gap_without_spin_orbit_coupling_eV": 0.31, "spin_orbit_coupling_included": true, "bare_ionisation_energy_eV": 4.39, "bare_electron_affinity_eV": 4.27}, "fit": "4 cells of GeSb₂Te₄(0001) on 3 of SrMg₂Sb₂(0001), with [11-20] along [1-100], in 57.7 Å² and 101 atoms; the film is strained by −4.2% and −4.2% in the plane and +4.4% along its normal", "values": {"valence_offset_eV": null, "conduction_offset_eV": null, "work_of_separation_J_per_m2": 0.41, "shortest_distance_across_A": 3.04, "interface_dipole_eV": null, "alignment": null}, "standard_errors": {}, "definitions": {"valence_offset_eV": "The film's valence edge less the substrate's.", "conduction_offset_eV": "The film's conduction edge less the substrate's.", "work_of_separation_J_per_m2": "The energy to part the interface into two relaxed slabs, with the film still strained.", "shortest_distance_across_A": "The shortest distance between an atom of the substrate and one of the film.", "interface_dipole_eV": "How far joining raises the film's levels against the substrate's, from where a common vacuum level puts them."}, "search": ["the learned potential PET-MAD, with D3's dispersion, relaxed 32 placings, and has a work of separation of 0.50 J/m² for this one", "SrMg₂Sb₂ ends, before relaxing and in one cell of its face, in Mg, Sb at 0.9 Å, Sr at 2.9 Å", "GeSb₂Te₄ ends, before relaxing and in one cell of its face, in Te, Sb at 1.7 Å"], "other_endings": [], "bonding": "shortest distance across 3.04 Å (Te–Mg, the film's atom first); contacts within 1.17 times their covalent radii and 0.7 Å of both atoms' shortest: Te–Mg 5.2 per nm² at 3.04–3.05 Å", "structure": {"cell_A": [[0.0, 8.164, 0.0], [-7.07, -4.082, 0.0], [0.0, 0.0, 64.0]], "symbols": "Mg Sb Sr Sb Mg Mg Sb Sr Sb Mg Mg Sb Sr Sb Mg Mg Sb Sr Sb Mg Mg Sb Sr Sb Mg Mg Sb Sr Sb Mg Mg Sb Sr Sb Mg Mg Sb Sr Sb Mg Mg Sb Sr Sb Mg Te Sb Te Ge Te Sb Te Te Sb Te Ge Te Sb Te Te Sb Te Ge Te Sb Te Te Sb Te Ge Te Sb Te Te Sb Te Ge Te Sb Te Te Sb Te Ge Te Sb Te Te Sb Te Ge Te Sb Te Te Sb Te Ge Te Sb Te", "substrate_atoms": 45, "positions_from_the_learned_potential_A": [[-2.36, 1.36, 7.28], [-4.72, 2.72, 7.84], [-4.71, 0.0, 9.94], [-2.36, 1.36, 11.93], [-4.71, 2.72, 12.83], [-2.36, 1.36, 14.83], [-4.71, 2.72, 15.73], [-4.71, 0.0, 17.74], [-2.36, 1.36, 19.76], [-4.71, 2.72, 20.66], [-2.36, 1.36, 22.66], [-4.71, 2.72, 23.56], [-4.71, -0.0, 25.57], [-2.37, 1.35, 27.56], [-4.71, 2.73, 28.41], [-4.72, -2.72, 7.28], [-0.0, 2.72, 7.84], [-7.07, -4.08, 9.94], [-4.71, -2.72, 11.93], [-0.0, 2.72, 12.83], [-4.71, -2.72, 14.83], [-0.0, 2.72, 15.73], [0.0, 0.0, 17.74], [-4.71, -2.72, 19.76], [-0.0, 2.72, 20.66], [-4.71, -2.72, 22.66], [-0.0, 2.72, 23.56], [-0.0, 8.16, 25.6], [-4.72, -2.7, 27.56], [-0.01, 2.72, 28.41], [-0.0, 5.45, 7.28], [-2.36, -1.36, 7.84], [-2.35, 4.08, 9.94], [-7.07, 1.36, 11.93], [-2.36, 6.8, 12.83], [-7.07, 1.36, 14.83], [-2.36, 6.8, 15.73], [-2.36, 4.08, 17.74], [-7.07, 1.36, 19.76], [-2.36, 6.8, 20.66], [-7.07, 1.36, 22.66], [-2.36, 6.8, 23.56], [-2.36, 4.08, 25.6], [-7.05, 1.35, 27.56], [-2.36, 6.79, 28.41], [-5.89, -2.05, 56.72], [-4.71, 4.08, 54.94], [-0.0, 8.16, 52.84], [-5.9, -2.05, 51.12], [-4.72, 4.08, 49.37], [-3.54, 6.12, 47.27], [-5.89, -2.05, 45.49], [-4.72, 4.08, 42.4], [-0.0, 8.16, 40.62], [-5.9, -2.05, 38.53], [-4.72, 4.07, 36.77], [-3.5, 6.13, 35.02], [-5.94, -2.0, 32.97], [-4.72, 4.01, 31.13], [-5.89, 2.04, 56.72], [-4.71, -0.01, 54.94], [-0.0, 4.08, 52.84], [-5.9, 2.03, 51.12], [-4.72, -0.01, 49.37], [-3.54, 2.04, 47.27], [-5.89, 2.04, 45.49], [-4.72, -0.01, 42.4], [-0.0, 4.07, 40.62], [-5.9, 2.04, 38.53], [-4.72, -0.01, 36.77], [-3.57, 2.06, 35.02], [-5.82, 2.05, 32.97], [-4.72, -0.01, 31.15], [-2.36, -0.0, 56.72], [-1.18, 6.12, 54.94], [-3.54, 6.12, 52.84], [-2.36, -0.01, 51.12], [-1.18, 6.12, 49.37], [-0.0, 8.16, 47.27], [-2.36, -0.01, 45.49], [-1.18, 6.12, 42.4], [-3.54, 6.11, 40.62], [-2.36, -0.0, 38.53], [-1.18, 6.11, 36.77], [-0.0, 8.16, 35.05], [-2.38, -0.08, 32.97], [-1.23, 6.15, 31.13], [-2.36, 4.08, 56.72], [-1.18, 2.03, 54.94], [-3.54, 2.04, 52.84], [-2.36, 4.07, 51.12], [-1.18, 2.04, 49.37], [-0.0, 4.08, 47.27], [-2.36, 4.08, 45.49], [-1.18, 2.04, 42.4], [-3.54, 2.03, 40.62], [-2.36, 4.08, 38.53], [-1.18, 2.03, 36.77], [-0.01, 4.03, 35.02], [-2.36, 4.07, 32.92], [-1.12, 2.06, 31.13]], "relaxed_positions_A": [[-2.36, 1.36, 7.28], [-4.72, 2.72, 7.84], [-4.71, 0.0, 9.94], [-2.36, 1.36, 11.93], [-4.71, 2.72, 12.83], [-2.36, 1.36, 14.83], [-4.71, 2.72, 15.73], [-4.71, 0.0, 17.74], [-2.36, 1.36, 19.76], [-4.71, 2.72, 20.66], [-2.36, 1.36, 22.66], [-4.71, 2.72, 23.56], [-4.71, 0.0, 25.55], [-2.38, 1.34, 27.63], [-4.71, 2.73, 28.38], [-4.72, -2.72, 7.28], [-0.0, 2.72, 7.84], [-7.07, -4.08, 9.94], [-4.71, -2.72, 11.93], [0.0, 2.72, 12.83], [-4.71, -2.72, 14.83], [0.0, 2.72, 15.73], [0.0, 0.0, 17.74], [-4.71, -2.72, 19.76], [0.0, 2.72, 20.66], [-4.71, -2.72, 22.66], [0.0, 2.72, 23.56], [-0.0, 8.16, 25.57], [-4.72, -2.7, 27.62], [-0.01, 2.72, 28.37], [-0.0, 5.45, 7.28], [-2.36, -1.36, 7.84], [-2.35, 4.08, 9.94], [-7.07, 1.36, 11.93], [-2.36, 6.8, 12.83], [-7.07, 1.36, 14.83], [-2.36, 6.8, 15.73], [-2.36, 4.08, 17.74], [-7.07, 1.36, 19.76], [-2.36, 6.8, 20.66], [-7.07, 1.36, 22.66], [-2.36, 6.8, 23.56], [-2.36, 4.08, 25.58], [-7.05, 1.35, 27.63], [-2.36, 6.79, 28.37], [-5.89, -2.06, 56.71], [-4.71, 4.06, 54.93], [-0.01, 8.15, 52.84], [-5.9, -2.06, 51.12], [-4.72, 4.06, 49.36], [-3.54, 6.1, 47.27], [-5.9, -2.06, 45.49], [-4.72, 4.06, 42.39], [-0.0, 8.14, 40.61], [-5.9, -2.06, 38.52], [-4.72, 4.06, 36.77], [-3.51, 6.12, 35.02], [-5.96, -2.01, 32.97], [-4.72, 4.06, 31.11], [-5.89, 2.02, 56.71], [-4.71, -0.02, 54.93], [-0.01, 4.07, 52.84], [-5.9, 2.02, 51.12], [-4.72, -0.02, 49.36], [-3.54, 2.02, 47.27], [-5.9, 2.02, 45.49], [-4.72, -0.02, 42.39], [-0.0, 4.06, 40.61], [-5.9, 2.02, 38.52], [-4.72, -0.02, 36.77], [-3.56, 2.06, 35.02], [-5.83, 2.04, 32.95], [-4.69, -0.0, 31.17], [-2.36, -0.02, 56.71], [-1.18, 6.1, 54.93], [-3.54, 6.11, 52.84], [-2.36, -0.02, 51.12], [-1.18, 6.1, 49.36], [-0.0, 8.14, 47.27], [-2.36, -0.02, 45.49], [-1.18, 6.1, 42.39], [-3.54, 6.1, 40.61], [-2.36, -0.02, 38.52], [-1.18, 6.1, 36.77], [0.01, 8.16, 35.06], [-2.38, -0.1, 32.99], [-1.21, 6.16, 31.12], [-2.36, 4.06, 56.71], [-1.18, 2.02, 54.93], [-3.54, 2.02, 52.84], [-2.36, 4.06, 51.12], [-1.18, 2.02, 49.36], [-0.0, 4.06, 47.27], [-2.36, 4.06, 45.49], [-1.18, 2.02, 42.39], [-3.54, 2.02, 40.61], [-2.36, 4.06, 38.52], [-1.18, 2.02, 36.77], [-0.0, 4.05, 35.01], [-2.36, 4.05, 32.9], [-1.14, 2.05, 31.12]], "largest_force_eV_per_A": 0.009}, "notes_on_the_results": {"warnings": ["Spin–orbit coupling may close or invert GeSb₂Te₄'s gap, so its edges may be out by a few tenths of an eV.", "The comparison with measurements had no search of the whole zone, and took every spin–orbit shift from r²SCAN, so it doesn't test how the edges of GeSb₂Te₄ are found here."], "why_null": "Values of valence_offset_eV, conduction_offset_eV, interface_dipole_eV and alignment that aren't known to be sound are left out."}, "run_times": ["structure search with the learned potential PET-MAD and D3 (101 atoms): 133 s on 16 vCPUs (AMD EPYC).", "r²SCAN+rVV10 potentials and edges of a bulk crystal in our DFT code, 2 runs (5 to 7 atoms): 6 to 18 s each on 16 vCPUs (AMD EPYC, Intel Xeon).", "HSE06 band edges of a bulk crystal in our DFT code, 2 runs (5 to 7 atoms): 12 to 31 s each on 16 vCPUs (AMD EPYC).", "r²SCAN+rVV10 relaxation of a slab in our DFT code, 3 runs (45 to 101 atoms): 19 to 432 s each on 16 vCPUs (AMD EPYC, Intel Xeon).", "r²SCAN+rVV10 single point of a slab in our DFT code, 3 runs (45 to 101 atoms): 100 to 418 s each on 16 vCPUs (Intel Xeon).", "HSE06 band edges of SrMg₂Sb₂, at listed points and over the zone, in our DFT code (5 atoms): 20 s on 16 vCPUs (Intel Xeon).", "HSE06 band edges of GeSb₂Te₄, at listed points and over the zone, in our DFT code (7 atoms): 35 s on 16 vCPUs (Intel Xeon).", "HSE06 band edges of GeSb₂Te₄ over the zone, without and with spin–orbit coupling, each started from r²SCAN, in our DFT code (7 atoms): 131 s on 16 vCPUs (Intel Xeon)."]}